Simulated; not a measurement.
{"formula": "Sr2ZnGa3", "space_group": "Cm", "property": "Bader charges", "method": {"name": "r²SCAN, with Bader's analysis of the density", "program": "our DFT code", "known_error": "In our tests on over 100 crystals, our DFT code's and VASP's mean charges of an element differed by 0.01 e in the median, and by about 0.3 e at most, in perchlorates, where our DFT code's match a calculation with all the electrons."}, "notes": ["A Bader charge is not an oxidation state: in a salt it's usually smaller, and in an alloy it also counts how the atoms share the space.", "Our own script averages the atoms' charges, and gives any maximum of the density on a bond between two like atoms of a non-metal or metalloid to those atoms.", "Electrons between the atoms, as in an electride, count as an atom's unless the density has a maximum there."], "values": {"mean_charges_e": {"Sr": 1.31, "Zn": -0.47, "Ga": -0.71}, "mean_basin_volumes_Å3": {"Sr": 19.8, "Zn": 22.7, "Ga": 26.0}}, "structure": {"cell": {"a": 11.015, "b": 4.614, "c": 7.722, "beta": 134.32}, "sites": [["Sr", "2a", 0, 0, 0], ["Sr", "2a", 0.0944, 0, 0.597], ["Zn", "2a", 0.3786, 0, 0.5623], ["Ga", "2a", 0.3874, 0, 0.2034], ["Ga", "2a", 0.7086, 0, 0.0232], ["Ga", "2a", 0.7115, 0, 0.3993]], "relaxed_in": "r²SCAN", "starting_structure": "a guess, made by putting other elements into another crystal's structure, and relaxing or resizing it with learned potentials"}, "ground_state": {"method": "r²SCAN", "program": "our DFT code", "energy_above_hull_meV_per_atom": 16, "magnetic_order": "none"}, "run_times": {"this_property": ["Our DFT code, r²SCAN single point with Bader charges (6 atoms, 720 k-points): 52 s on 4 vCPUs (AMD EPYC)."]}}